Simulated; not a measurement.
{"property": "wetting of a surface by a metal: the energies of its first pseudomorphic layers", "metal": "Hf", "substrate": "bare ZrN(100)", "series": ["Whole layers on bare ZrN(100), by the metal", "Whole layers of Hf, by the substrate"], "slab": "The slab was cut from the bulk crystal, with 8 atomic layers. The lowest 2 are held at the bulk's places. Its cell has 16 atoms. ", "method": "Plane-wave PAW DFT, with a dipole correction, a 15×15 k-mesh and 0.15 eV of Gaussian smearing, from which the energies are extrapolated to none. r²SCAN+rVV10 (cutoff 510 eV) chose the structures. PBEsol (510 eV), rev-vdW-DF2 (510 eV) and RPBE (510 eV) relaxed those again wherever they give a value, with no wider search. All are on r²SCAN+rVV10's lattice. In the DFT code each final energy had a search for lower electronic states with collinear spins, which doesn't try every magnetic order. There is no spin–orbit, zero-point or thermal term, and no vibrations were calculated. The free atom is in each method's lowest state, which needn't be the real atom's.", "search": "Each layer has one atom in the face's smallest cell. It was relaxed from several symmetric places on each of the lowest stacks so far. Each method then relaxed the best again from a shifted start with no symmetry, while the other places may be saddles. The face's smallest cell allows nothing with a longer period, such as a slightly denser or looser layer, a dislocation, a ripple, or an alloy or antiferromagnetic order within a layer, any of which could lie lower. The clean face is unreconstructed too, which favours wetting where the real one reconstructs.", "definitions": "A layer's energy is the best stack's with it less the best without it, for each atom, over the unstrained bulk metal. If the first is negative, a whole layer is lower than large islands on this bare surface, so the metal wets it in equilibrium. If it's positive, this pseudomorphic layer alone doesn't wet.", "known_errors": "This method missed our own mark against measurements. In r²SCAN+rVV10 the first layer's sign gave the observed growth in 29 of 35 pairs, and wrongly said 'wets' in 1 and 'does not wet' in 5, while guessing that metals alone are wetted gets 29. Most of the latter misses are cobalt's. Real growth needn't be in equilibrium, and no nitride or carbide was among those pairs. On twelve of their own faces, metals' layers, which should be zero, were within 0.04 eV of it (about 1% of their cohesive energies). The smallest cell can hold a layer that isn't stable. ", "layers'_energies_over_the_bulk_metal_eV": {"layer 1": {"r²SCAN+rVV10": 0.22, "PBEsol": 0.27, "rev-vdW-DF2": 0.26, "RPBE": 0.4}, "layer 2": {"r²SCAN+rVV10": -0.18, "PBEsol": -0.2, "rev-vdW-DF2": -0.21, "RPBE": -0.19}, "layer 3": {"r²SCAN+rVV10": 0.14, "PBEsol": 0.1, "rev-vdW-DF2": 0.09, "RPBE": 0.11}}, "agreement_on_the_sign": {"layer 1": "all 4 methods agree", "layer 2": "all 4 methods agree", "layer 3": "all 4 methods agree"}, "first_layer's_change_of_the_surface_energy_J_per_m2": {"r²SCAN+rVV10": 0.34, "PBEsol": 0.41, "rev-vdW-DF2": 0.39, "RPBE": 0.62}, "first_layer's_binding_against_free_atoms_eV": {"r²SCAN+rVV10": 6.47, "PBEsol": 6.79, "rev-vdW-DF2": 6.22, "RPBE": 5.49}, "free_atom's_unpaired_electrons": {"r²SCAN+rVV10": 2.0, "PBEsol": 2.0, "rev-vdW-DF2": 2.0, "RPBE": 2.0}, "bulk_metal_cohesive_energy_eV": {"r²SCAN+rVV10": 6.69, "PBEsol": 7.06, "rev-vdW-DF2": 6.48, "RPBE": 5.89}, "in_r²SCAN+rVV10": {"surface_cell_ang": [[2.693, -1.795], [1.795, 2.693]], "bulk_metal": "hcp, with a = 3.186 Å and c = 5.025 Å", "principal_strains_of_the_layers_percent": {"against fcc (100) at the same volume per atom": [2.8, 2.8]}, "clean_slab": {"work_function_eV": 2.23}, "with 1 layer": {"neighbours_beneath_from_the_first_layer_up": ["1 N at 2.18 Å, and straight above N at a depth of 2.18 Å"], "top_layer's_other_places_over_this_one_eV": {"2 N at 2.62 Å and 2 Zr at 2.95 Å": 1.83}, "bader_charges_from_the_first_layer_up_e": [0.24], "Hirshfeld_moments_from_the_first_layer_up_muB": [0.66], "top_layer's_d_band_centre_within_-10_to_8_eV_of_the_Fermi_level_eV": 1.69, "work_function_eV": 4.09, "atoms_ang": ["Zr 0.000 0.000 2.000", "N 2.244 0.449 2.000", "N 0.000 0.000 4.289", "Zr 2.244 0.449 4.289", "Zr 0.000 0.000 6.567", "N 2.244 0.449 6.598", "N 0.000 0.000 8.845", "Zr 2.244 0.449 8.889", "Zr 0.000 0.000 11.155", "N 2.244 0.449 11.148", "N 0.000 0.000 13.469", "Zr 2.244 0.449 13.404", "Zr 0.000 0.000 15.765", "N 2.244 0.449 15.718", "Zr 2.244 0.449 18.030", "N 0.000 0.000 17.979", "Hf 0.000 0.000 20.157"]}, "with 2 layers": {"neighbours_beneath_from_the_first_layer_up": ["1 N at 2.23 Å, and straight above N at a depth of 2.23 Å", "4 Hf at 3.01 Å, and straight above Zr at a depth of 4.27 Å"], "Hirshfeld_moments_from_the_first_layer_up_muB": [0.03, -0.49], "top_layer's_d_band_centre_within_-10_to_8_eV_of_the_Fermi_level_eV": 1.76, "work_function_eV": 4.19, "atoms_ang": ["Zr 0.000 0.000 2.000", "N 2.244 0.449 2.000", "N 0.000 0.000 4.289", "Zr 2.244 0.449 4.289", "Zr 0.000 0.000 6.571", "N 2.244 0.449 6.598", "N 0.000 0.000 8.829", "Zr 2.244 0.449 8.900", "Zr 0.000 0.000 11.126", "N 2.244 0.449 11.186", "N 0.000 0.000 13.444", "Zr 2.244 0.449 13.437", "Zr 0.000 0.000 15.778", "N 2.244 0.449 15.696", "Zr 2.244 0.449 17.957", "N 0.000 0.000 18.047", "Hf 0.000 0.000 20.275", "Hf 2.244 0.449 22.228"]}, "with 3 layers": {"neighbours_beneath_from_the_first_layer_up": ["1 N at 2.22 Å, and straight above N at a depth of 2.22 Å", "4 Hf at 3.11 Å, and straight above Zr at a depth of 4.38 Å", "4 Hf at 3.02 Å, and straight above Hf at a depth of 4.08 Å"], "bader_charges_from_the_first_layer_up_e": [0.23, 0.29, -0.23], "Hirshfeld_moments_from_the_first_layer_up_muB": [-0.07, -0.06, -0.56], "top_layer's_d_band_centre_within_-10_to_8_eV_of_the_Fermi_level_eV": 1.74, "work_function_eV": 4.17, "atoms_ang": ["Zr 0.000 0.000 2.000", "N 2.244 0.449 2.000", "N 0.000 0.000 4.289", "Zr 2.244 0.449 4.289", "Zr 0.000 0.000 6.574", "N 2.244 0.449 6.595", "N 0.000 0.000 8.836", "Zr 2.244 0.449 8.896", "Zr 0.000 0.000 11.133", "N 2.244 0.449 11.180", "N 0.000 0.000 13.448", "Zr 2.244 0.449 13.436", "Zr 0.000 0.000 15.773", "N 2.244 0.449 15.707", "Zr 2.244 0.449 17.973", "N 0.000 0.000 18.039", "Hf 0.000 0.000 20.259", "Hf 2.244 0.448 22.358", "Hf 4.488 0.897 24.335"]}}, "run_times": ["r²SCAN+rVV10 relaxation of a clean slab (16 atoms): 335 s on 16 vCPUs (Intel Xeon).", "r²SCAN+rVV10 relaxation of whole layers, with the search for lower states, in the DFT code, 8 runs (17 to 19 atoms): 402 to 1,817 s each on 16 vCPUs (AMD EPYC, Intel Xeon).", "r²SCAN+rVV10 relaxation of whole layers from a shifted start, with no symmetry, in the DFT code, 7 runs (17 to 19 atoms): 170 to 1,212 s each on 16 vCPUs (AMD EPYC, Intel Xeon).", "PBEsol relaxation of a clean slab (16 atoms): 60 s on 16 vCPUs (Intel Xeon).", "PBEsol relaxation of whole layers, with the search for lower states, in the DFT code, 3 runs (17 to 19 atoms): 159 to 358 s each on 16 vCPUs (AMD EPYC, Intel Xeon).", "PBEsol relaxation of whole layers from a shifted start, with no symmetry, in the DFT code, 3 runs (17 to 19 atoms): 140 to 540 s each on 16 vCPUs (AMD EPYC, Intel Xeon).", "rev-vdW-DF2 relaxation of a clean slab (16 atoms): 21 s on 16 vCPUs (AMD EPYC).", "rev-vdW-DF2 relaxation of whole layers, with the search for lower states, in the DFT code, 3 runs (17 to 19 atoms): 163 to 386 s each on 16 vCPUs (AMD EPYC, Intel Xeon).", "rev-vdW-DF2 relaxation of whole layers from a shifted start, with no symmetry, in the DFT code, 3 runs (17 to 19 atoms): 242 to 456 s each on 16 vCPUs (Intel Xeon).", "RPBE relaxation of a clean slab (16 atoms): 52 s on 16 vCPUs (Intel Xeon).", "RPBE relaxation of whole layers, with the search for lower states, in the DFT code, 3 runs (17 to 19 atoms): 93 to 838 s each on 16 vCPUs (AMD EPYC, Intel Xeon).", "RPBE relaxation of whole layers from a shifted start, with no symmetry, in the DFT code, 3 runs (17 to 19 atoms): 154 to 211 s each on 16 vCPUs (AMD EPYC, Intel Xeon).", "r²SCAN+rVV10 single point of a clean slab, with the search for lower states, in the DFT code (16 atoms): 161 s on 16 vCPUs (AMD EPYC).", "r²SCAN+rVV10 states of a free atom in the DFT code (1 atoms): 101 s on 8 vCPUs (AMD EPYC).", "r²SCAN+rVV10 relaxation of a bulk metal in the DFT code (2 atoms): 26 s on 8 vCPUs (AMD EPYC).", "PBEsol single point of a clean slab, with the search for lower states, in the DFT code (16 atoms): 219 s on 16 vCPUs (Intel Xeon).", "PBEsol states of a free atom in the DFT code (1 atoms): 37 s on 8 vCPUs (AMD EPYC).", "PBEsol relaxation of a bulk metal in the DFT code (2 atoms): 17 s on 8 vCPUs (AMD EPYC).", "rev-vdW-DF2 single point of a clean slab, with the search for lower states, in the DFT code (16 atoms): 340 s on 16 vCPUs (Intel Xeon).", "rev-vdW-DF2 states of a free atom in the DFT code (1 atoms): 42 s on 8 vCPUs (AMD EPYC).", "rev-vdW-DF2 relaxation of a bulk metal in the DFT code (2 atoms): 24 s on 8 vCPUs (AMD EPYC).", "RPBE single point of a clean slab, with the search for lower states, in the DFT code (16 atoms): 247 s on 16 vCPUs (Intel Xeon).", "RPBE states of a free atom in the DFT code (1 atoms): 24 s on 8 vCPUs (AMD EPYC).", "RPBE relaxation of a bulk metal in the DFT code (2 atoms): 18 s on 8 vCPUs (AMD EPYC)."]}